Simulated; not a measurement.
{"formula": "BaSnTe2", "space_group": "P2_1/c", "property": "band gap", "method": {"name": "HSE06, without phonons or spin–orbit coupling, but for the values that name the coupling", "program": "dft", "known_error": "In our tests on 150 semiconductors to which it gave 1 to 4 eV, HSE06 missed the measured gap by 0.3 eV on average, and was up to about 1 eV too narrow in ionic ones."}, "notes": ["HSE06's band edges were sought on its k-mesh, at points where the ground state's bands lie at or near their edges, and where its own levels pointed to a narrower gap. So a place that symmetry doesn't fix is usually taken from those bands, and is only rough.", "The change that spin–orbit coupling makes to the gap is from HSE06 made self-consistent with it.", "In our tests on 16 gaps under 4 eV, HSE06 with the coupling was 0.2 eV narrower than measured on average, and it can be 1 eV narrower in an ionic crystal.", "Coordinates of k are in the reciprocal axes of the conventional cell."], "caution": "The crystal's structure or ground state is in some doubt; see the notes after the results.", "values": {"band_gap_eV": 1.88, "gap_type": "indirect", "valence_top_at": "near k = (0.21, 0.09, 0.39)", "conduction_bottom_at": "near k = (0.49, 0, −0.45)", "least_direct_gap_eV": 1.98, "least_direct_gap_at": "near k = (0.25, 0.01, 0.41)", "band_gap_with_spin_orbit_eV": 1.8, "least_direct_gap_with_spin_orbit_eV": 1.89}, "structure": {"cell": {"a": 6.802, "b": 12.942, "c": 6.847, "beta": 98.03}, "sites": [["Ba", "4e", 0.1082, 0.1045, 0.2879], ["Sn", "4e", 0.4226, 0.635, 0.6654], ["Te", "4e", 0.1495, 0.1306, 0.7961], ["Te", "4e", 0.3848, 0.6432, 0.0988]], "relaxed_in": "r²SCAN+rVV10", "starting_structure": "a guess, made by putting other elements into a known structure and scaling its cell"}, "ground_state": {"method": "r²SCAN+rVV10", "program": "dft", "energy_above_hull_meV_per_atom": 24, "band_gap_eV": 1.61, "band_gap_with_spin_orbit_eV": 1.53, "magnetic_order": "none"}, "notes_on_the_results": {"notes": ["At their nearest, the two edges' k-points lie 0.30 Å⁻¹ apart.", "The remaining notes are on the crystal's structure and ground state.", "The crystal's relaxation moved far from the starting structure."]}, "run_times": {"this_property": ["HSE06 single point with band energies (16 atoms, 18 k-points, bands at 13 k-points): 36 s on 32 vCPUs (Intel Xeon).", "HSE06 single point with band energies (16 atoms, 8 k-points, bands at 3 k-points): 42 s on 16 vCPUs (Intel Xeon).", "HSE06+SOC single point with band energies (16 atoms, 8 k-points, bands at 3 k-points): 2.1 min on 32 vCPUs (Intel Xeon).", "Together these used 98 vCPU-minutes."]}}